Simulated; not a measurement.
{"series": "On oxides, NbCl₅ hands one Cl to a metal atom, while the rest of it bonds to an O atom", "what_changes": "the surface", "about": "These values are gathered from the members' own records, and the series may have further members that aren't given here. A pair of members is compared in the methods that have both. The methods disagree on it if two put it in opposite orders, each by more than any stated margin, and it's otherwise too close to tell if one is within that margin. Signs are counted likewise. A percentage is null where the mean size is within the margin. Agreement between methods doesn't show that they're right.", "quantities": [{"quantity": "the barrier from the lowest earlier minimum on the surface to the saddle, in eV", "methods_and_checks": ["A model of a step in thermal atomic layer etching. Materials and reagents are varied systematically, so this pair needn't be a known or workable etch. A star marks what is bound to the surface. Each gas is the one written molecule, though some would condense or form dimers, as those of Al and Ga do strongly. Plane-wave PAW DFT on slabs in the DFT code, with no zero-point terms. A learned potential proposed the structures, r²SCAN+rVV10 converged them, and any other method is a single point on those. This sort of step hasn't been checked against measurements on surfaces. RPBE has no dispersion term, so can put a state that dispersion binds, as it does a large adsorbed molecule, far too high. The methods' agreement is therefore also counted without it. A search with twice the effort and another seed led DFT to a highest saddle or a product over 0.1 eV lower in 8 of 28 repeated cases (by up to 1.19 eV), and to another sort of outcome in 3. On bare oxides alone, it found a lower one in 4 of 7. Products in which the halogen has also taken the site of one of the surface's O weren't sought, so the series leave out the few that turned up. "], "members": [{"member": "amorphous SiO₂ with 1.4 free OH per nm²", "note": "O* + NbCl₅ → O–NbCl₄* + Cl*. Nb goes to a bridging O of the same Si atom. The Nb–O bond is already made at the path's start, and its forming may have a barrier. The reacting Si is in a strained three-membered ring, so it's probably more reactive than most of a silica surface. It's on the prepared surface, which can rebuild to a lower form. Its own record lists a doubt.", "r²SCAN+rVV10": 0.79, "HSE06-D3(BJ)": 0.78, "rev-vdW-DF2": 0.76, "RPBE": 1.04, "ωB97M-V": 0.8}, {"member": "bare MgO(100)", "note": "O* + NbCl₅ → O–NbCl₄* + Cl*. Nb goes to a bridging O that isn't bonded to that Mg atom. The Nb–O bond is already made at the path's start, and its forming may have a barrier. The ligand lands beside the reacting atom. Its path's highest saddle is another motion's."}, {"member": "bare amorphous Al₂O₃", "note": "O* + NbCl₅ → O–NbCl₄* + Cl*. Nb goes to a bridging O that isn't bonded to that Al atom. No path was converged up to one of its minima, so a higher saddle may lie there. Its own record lists a doubt.", "r²SCAN+rVV10": 0.81, "HSE06-D3(BJ)": 0.81, "rev-vdW-DF2": 0.77, "RPBE": 0.98, "ωB97M-V": 0.79}, {"member": "bare amorphous HfO₂", "note": "O* + NbCl₅ → O–NbCl₄* + Cl*. Nb goes to a bridging O that isn't bonded to that Hf atom. A path with no barrier was found."}, {"member": "bare bixbyite In₂O₃(111)", "note": "O* + NbCl₅ → O–NbCl₄* + Cl*. Nb goes to a bridging O that isn't bonded to that In atom. No path was converged up to one of its minima, so a higher saddle may lie there. Other bonds have also changed by the path's end. Another bond has changed by its saddle, so its barrier may be partly another reaction's. Its own record lists a doubt. ", "r²SCAN+rVV10": 0.98, "HSE06-D3(BJ)": 0.98, "rev-vdW-DF2": 1.08, "RPBE": 1.3, "ωB97M-V": 1.02}, {"member": "bare bixbyite Y₂O₃(111)", "note": "O* + NbCl₅ → O–NbCl₄* + Cl*. Nb goes to a bridging O that isn't bonded to that Y atom. The Nb–O bond is already made at the path's start, and its forming may have a barrier. The ligand lands beside the reacting atom. Its own record lists a doubt.", "r²SCAN+rVV10": 0.18, "HSE06-D3(BJ)": 0.17, "rev-vdW-DF2": 0.15, "RPBE": -0.02}, {"member": "bare monoclinic HfO₂(-111)", "note": "O* + NbCl₅ → O–NbCl₄* + Cl*. Nb goes to a bridging O of the same Hf atom. The Nb–O bond is already made at the path's start, and its forming may have a barrier.", "r²SCAN+rVV10": 0.39, "HSE06-D3(BJ)": 0.36, "rev-vdW-DF2": 0.39, "RPBE": 0.32, "ωB97M-V": 0.4}, {"member": "bare monoclinic ZrO₂(-111)", "note": "O* + NbCl₅ → O–NbCl₄* + Cl*. Nb goes to a bridging O of the same Zr atom. The Nb–O bond is already made at the path's start, and its forming may have a barrier.", "r²SCAN+rVV10": 0.39, "HSE06-D3(BJ)": 0.33, "rev-vdW-DF2": 0.38, "RPBE": 0.26, "ωB97M-V": 0.39}, {"member": "bare rutile SnO₂(110)", "note": "O* + NbCl₅ → O–NbCl₄* + Cl*. Nb goes to a bridging O that isn't bonded to that Sn atom. A path with no barrier was found."}, {"member": "bare wurtzite ZnO(10-10)", "note": "O* + NbCl₅ → O–NbCl₄* + Cl*. Nb goes to a bridging O that isn't bonded to that Zn atom. The Nb–O bond is already made at the path's start, and its forming may have a barrier.", "r²SCAN+rVV10": 0.19, "HSE06-D3(BJ)": 0.18, "rev-vdW-DF2": 0.2, "RPBE": 0.08, "ωB97M-V": 0.16}, {"member": "bare α-Al₂O₃(0001)", "note": "O* + NbCl₅ → O–NbCl₄* + Cl*. Nb goes to a bridging O that isn't bonded to that Al atom. The Nb–O bond is already made at the path's start, and its forming may have a barrier.", "r²SCAN+rVV10": 0.09, "HSE06-D3(BJ)": 0.12, "rev-vdW-DF2": 0.07, "RPBE": -0.05, "ωB97M-V": 0.1}, {"member": "bare α-MoO₃(010)", "note": "O* + NbCl₅ → O–NbCl₄* + Cl*. Nb goes to a terminal O that isn't bonded to that Mo atom. The path rises with no saddle."}, {"member": "bare β-Ga₂O₃(010)", "note": "O* + NbCl₅ → O–NbCl₄* + Cl*. Nb goes to a bridging O of the same Ga atom. Another pose relaxed to a reacted state, so there may be an easier way. The Nb–O bond is already made at the path's start, and its forming may have a barrier. It's on the prepared surface, which can rebuild to a lower form. Its own record lists a doubt.", "r²SCAN+rVV10": 0.0, "HSE06-D3(BJ)": 0.01, "rev-vdW-DF2": 0.01, "RPBE": 0.06}], "agreement": {"margin": 0.03, "all methods but RPBE": {"on_each_member's_sign": {"agree": 8, "disagree": 0, "too_close_to_tell": 1}, "on_each_pair's_order": {"agree": 33, "disagree": 0, "too_close_to_tell": 3}}, "all methods": {"on_each_member's_sign": {"agree": 6, "disagree": 1, "too_close_to_tell": 2}, "on_each_pair's_order": {"agree": 29, "disagree": 2, "too_close_to_tell": 5}}, "HSE06-D3(BJ) against r²SCAN+rVV10": {"on_each_member's_sign": {"agree": 8, "disagree": 0, "too_close_to_tell": 1}, "on_each_pair's_order": {"agree": 33, "disagree": 0, "too_close_to_tell": 3}, "mean_difference": -0.00889, "mean_absolute_difference_as_percent_of_the_mean_size": 4.2, "mean_absolute_difference_in_changes_between_members_as_percent_of_their_mean_size": 6.8}, "rev-vdW-DF2 against r²SCAN+rVV10": {"on_each_member's_sign": {"agree": 8, "disagree": 0, "too_close_to_tell": 1}, "on_each_pair's_order": {"agree": 33, "disagree": 0, "too_close_to_tell": 3}, "mean_difference": -0.00111, "mean_absolute_difference_as_percent_of_the_mean_size": 6.5, "mean_absolute_difference_in_changes_between_members_as_percent_of_their_mean_size": 10.4}, "ωB97M-V against r²SCAN+rVV10": {"on_each_member's_sign": {"agree": 7, "disagree": 0}, "on_each_pair's_order": {"agree": 19, "disagree": 0, "too_close_to_tell": 2}, "mean_difference": 0.00286, "mean_absolute_difference_as_percent_of_the_mean_size": 3.3, "mean_absolute_difference_in_changes_between_members_as_percent_of_their_mean_size": 6.5}, "RPBE against r²SCAN+rVV10": {"on_each_member's_sign": {"agree": 6, "disagree": 1, "too_close_to_tell": 2}, "on_each_pair's_order": {"agree": 29, "disagree": 2, "too_close_to_tell": 5}, "mean_difference": 0.0167, "mean_absolute_difference_as_percent_of_the_mean_size": 38.0, "mean_absolute_difference_in_changes_between_members_as_percent_of_their_mean_size": 53.6}}}, {"quantity": "the largest rise on the whole way from the reactants to the products, any desorption included, in eV", "methods_and_checks": ["A model of a step in thermal atomic layer etching. Materials and reagents are varied systematically, so this pair needn't be a known or workable etch. A star marks what is bound to the surface. Each gas is the one written molecule, though some would condense or form dimers, as those of Al and Ga do strongly. Plane-wave PAW DFT on slabs in the DFT code, with no zero-point terms. A learned potential proposed the structures, r²SCAN+rVV10 converged them, and any other method is a single point on those. This sort of step hasn't been checked against measurements on surfaces. RPBE has no dispersion term, so can put a state that dispersion binds, as it does a large adsorbed molecule, far too high. The methods' agreement is therefore also counted without it. A search with twice the effort and another seed led DFT to a highest saddle or a product over 0.1 eV lower in 8 of 28 repeated cases (by up to 1.19 eV), and to another sort of outcome in 3. On bare oxides alone, it found a lower one in 4 of 7. Products in which the halogen has also taken the site of one of the surface's O weren't sought, so the series leave out the few that turned up. "], "members": [{"member": "amorphous SiO₂ with 1.4 free OH per nm²", "note": "O* + NbCl₅ → O–NbCl₄* + Cl*. Nb goes to a bridging O of the same Si atom. The Nb–O bond is already made at the path's start, and its forming may have a barrier. The reacting Si is in a strained three-membered ring, so it's probably more reactive than most of a silica surface. It's on the prepared surface, which can rebuild to a lower form. Its own record lists a doubt.", "r²SCAN+rVV10": 0.79, "HSE06-D3(BJ)": 0.78, "rev-vdW-DF2": 0.76, "RPBE": 1.18, "ωB97M-V": 0.8}, {"member": "bare MgO(100)", "note": "O* + NbCl₅ → O–NbCl₄* + Cl*. Nb goes to a bridging O that isn't bonded to that Mg atom. The Nb–O bond is already made at the path's start, and its forming may have a barrier. The ligand lands beside the reacting atom. Its path's highest saddle is another motion's."}, {"member": "bare amorphous Al₂O₃", "note": "O* + NbCl₅ → O–NbCl₄* + Cl*. Nb goes to a bridging O that isn't bonded to that Al atom. No path was converged up to one of its minima, so a higher saddle may lie there. Its own record lists a doubt.", "r²SCAN+rVV10": 0.81, "HSE06-D3(BJ)": 0.81, "rev-vdW-DF2": 0.77, "RPBE": 0.98, "ωB97M-V": 0.79}, {"member": "bare amorphous HfO₂", "note": "O* + NbCl₅ → O–NbCl₄* + Cl*. Nb goes to a bridging O that isn't bonded to that Hf atom. A path with no barrier was found. The rise from the adsorbed complex is unknown."}, {"member": "bare bixbyite In₂O₃(111)", "note": "O* + NbCl₅ → O–NbCl₄* + Cl*. Nb goes to a bridging O that isn't bonded to that In atom. No path was converged up to one of its minima, so a higher saddle may lie there. Other bonds have also changed by the path's end. Another bond has changed by its saddle, so its barrier may be partly another reaction's. Its own record lists a doubt. ", "r²SCAN+rVV10": 0.98, "HSE06-D3(BJ)": 0.98, "rev-vdW-DF2": 1.08, "RPBE": 1.3, "ωB97M-V": 1.02}, {"member": "bare bixbyite Y₂O₃(111)", "note": "O* + NbCl₅ → O–NbCl₄* + Cl*. Nb goes to a bridging O that isn't bonded to that Y atom. The Nb–O bond is already made at the path's start, and its forming may have a barrier. The ligand lands beside the reacting atom. Its own record lists a doubt.", "r²SCAN+rVV10": 0.18, "HSE06-D3(BJ)": 0.17, "rev-vdW-DF2": 0.15, "RPBE": -0.02}, {"member": "bare monoclinic HfO₂(-111)", "note": "O* + NbCl₅ → O–NbCl₄* + Cl*. Nb goes to a bridging O of the same Hf atom. The Nb–O bond is already made at the path's start, and its forming may have a barrier.", "r²SCAN+rVV10": 0.39, "HSE06-D3(BJ)": 0.36, "rev-vdW-DF2": 0.39, "RPBE": 0.32, "ωB97M-V": 0.4}, {"member": "bare monoclinic ZrO₂(-111)", "note": "O* + NbCl₅ → O–NbCl₄* + Cl*. Nb goes to a bridging O of the same Zr atom. The Nb–O bond is already made at the path's start, and its forming may have a barrier.", "r²SCAN+rVV10": 0.39, "HSE06-D3(BJ)": 0.33, "rev-vdW-DF2": 0.38, "RPBE": 0.26, "ωB97M-V": 0.39}, {"member": "bare rutile SnO₂(110)", "note": "O* + NbCl₅ → O–NbCl₄* + Cl*. Nb goes to a bridging O that isn't bonded to that Sn atom. No saddle was found on its path. Its own record lists a doubt.", "r²SCAN+rVV10": 0.0}, {"member": "bare wurtzite ZnO(10-10)", "note": "O* + NbCl₅ → O–NbCl₄* + Cl*. Nb goes to a bridging O that isn't bonded to that Zn atom. The Nb–O bond is already made at the path's start, and its forming may have a barrier.", "r²SCAN+rVV10": 0.19, "HSE06-D3(BJ)": 0.18, "rev-vdW-DF2": 0.2, "RPBE": 0.08, "ωB97M-V": 0.16}, {"member": "bare α-Al₂O₃(0001)", "note": "O* + NbCl₅ → O–NbCl₄* + Cl*. Nb goes to a bridging O that isn't bonded to that Al atom. The Nb–O bond is already made at the path's start, and its forming may have a barrier.", "r²SCAN+rVV10": 0.09, "HSE06-D3(BJ)": 0.12, "rev-vdW-DF2": 0.07, "RPBE": 0.0, "ωB97M-V": 0.1}, {"member": "bare α-MoO₃(010)", "note": "O* + NbCl₅ → O–NbCl₄* + Cl*. Nb goes to a terminal O that isn't bonded to that Mo atom. HSE06-D3(BJ) is less sure here. No saddle was found on its path. Its own record lists a doubt.", "r²SCAN+rVV10": 1.27, "HSE06-D3(BJ)": 1.12, "rev-vdW-DF2": 1.21, "RPBE": 1.82}, {"member": "bare β-Ga₂O₃(010)", "note": "O* + NbCl₅ → O–NbCl₄* + Cl*. Nb goes to a bridging O of the same Ga atom. Another pose relaxed to a reacted state, so there may be an easier way. The Nb–O bond is already made at the path's start, and its forming may have a barrier. It's on the prepared surface, which can rebuild to a lower form. Its own record lists a doubt.", "r²SCAN+rVV10": 0.0, "HSE06-D3(BJ)": 0.01, "rev-vdW-DF2": 0.01, "RPBE": 0.06}], "agreement": {"margin": 0.03, "all methods but RPBE": {"on_each_member's_sign": {"agree": 9, "disagree": 0, "too_close_to_tell": 1}, "on_each_pair's_order": {"agree": 42, "disagree": 0, "too_close_to_tell": 3}}, "all methods": {"on_each_member's_sign": {"agree": 7, "disagree": 0, "too_close_to_tell": 3}, "on_each_pair's_order": {"agree": 38, "disagree": 2, "too_close_to_tell": 5}}, "HSE06-D3(BJ) against r²SCAN+rVV10": {"on_each_member's_sign": {"agree": 9, "disagree": 0, "too_close_to_tell": 1}, "on_each_pair's_order": {"agree": 42, "disagree": 0, "too_close_to_tell": 3}, "mean_difference": -0.023, "mean_absolute_difference_as_percent_of_the_mean_size": 6.1, "mean_absolute_difference_in_changes_between_members_as_percent_of_their_mean_size": 10.1}, "rev-vdW-DF2 against r²SCAN+rVV10": {"on_each_member's_sign": {"agree": 9, "disagree": 0, "too_close_to_tell": 1}, "on_each_pair's_order": {"agree": 42, "disagree": 0, "too_close_to_tell": 3}, "mean_difference": -0.007, "mean_absolute_difference_as_percent_of_the_mean_size": 6.1, "mean_absolute_difference_in_changes_between_members_as_percent_of_their_mean_size": 9.2}, "ωB97M-V against r²SCAN+rVV10": {"on_each_member's_sign": {"agree": 7, "disagree": 0}, "on_each_pair's_order": {"agree": 19, "disagree": 0, "too_close_to_tell": 2}, "mean_difference": 0.00286, "mean_absolute_difference_as_percent_of_the_mean_size": 3.3, "mean_absolute_difference_in_changes_between_members_as_percent_of_their_mean_size": 6.5}, "RPBE against r²SCAN+rVV10": {"on_each_member's_sign": {"agree": 7, "disagree": 0, "too_close_to_tell": 3}, "on_each_pair's_order": {"agree": 38, "disagree": 2, "too_close_to_tell": 5}, "mean_difference": 0.089, "mean_absolute_difference_as_percent_of_the_mean_size": 41.1, "mean_absolute_difference_in_changes_between_members_as_percent_of_their_mean_size": 59.5}}}, {"quantity": "the saddle's energy from the gas, in eV", "methods_and_checks": ["A model of a step in thermal atomic layer etching. Materials and reagents are varied systematically, so this pair needn't be a known or workable etch. A star marks what is bound to the surface. Each gas is the one written molecule, though some would condense or form dimers, as those of Al and Ga do strongly. Plane-wave PAW DFT on slabs in the DFT code, with no zero-point terms. A learned potential proposed the structures, r²SCAN+rVV10 converged them, and any other method is a single point on those. This sort of step hasn't been checked against measurements on surfaces. RPBE has no dispersion term, so can put a state that dispersion binds, as it does a large adsorbed molecule, far too high. The methods' agreement is therefore also counted without it. A search with twice the effort and another seed led DFT to a highest saddle or a product over 0.1 eV lower in 8 of 28 repeated cases (by up to 1.19 eV), and to another sort of outcome in 3. On bare oxides alone, it found a lower one in 4 of 7. Products in which the halogen has also taken the site of one of the surface's O weren't sought, so the series leave out the few that turned up. "], "members": [{"member": "amorphous SiO₂ with 1.4 free OH per nm²", "note": "O* + NbCl₅ → O–NbCl₄* + Cl*. Nb goes to a bridging O of the same Si atom. The Nb–O bond is already made at the path's start, and its forming may have a barrier. The reacting Si is in a strained three-membered ring, so it's probably more reactive than most of a silica surface. It's on the prepared surface, which can rebuild to a lower form. Its own record lists a doubt.", "r²SCAN+rVV10": -0.19, "HSE06-D3(BJ)": -0.26, "rev-vdW-DF2": -0.04, "RPBE": 1.18, "ωB97M-V": -0.23}, {"member": "bare MgO(100)", "note": "O* + NbCl₅ → O–NbCl₄* + Cl*. Nb goes to a bridging O that isn't bonded to that Mg atom. The Nb–O bond is already made at the path's start, and its forming may have a barrier. The ligand lands beside the reacting atom. Its path's highest saddle is another motion's."}, {"member": "bare amorphous Al₂O₃", "note": "O* + NbCl₅ → O–NbCl₄* + Cl*. Nb goes to a bridging O that isn't bonded to that Al atom. No path was converged up to one of its minima, so a higher saddle may lie there. Its own record lists a doubt.", "r²SCAN+rVV10": -1.97, "HSE06-D3(BJ)": -2.19, "rev-vdW-DF2": -1.69, "RPBE": -0.31, "ωB97M-V": -2.08}, {"member": "bare amorphous HfO₂", "note": "O* + NbCl₅ → O–NbCl₄* + Cl*. Nb goes to a bridging O that isn't bonded to that Hf atom. A path with no barrier was found."}, {"member": "bare bixbyite In₂O₃(111)", "note": "O* + NbCl₅ → O–NbCl₄* + Cl*. Nb goes to a bridging O that isn't bonded to that In atom. No path was converged up to one of its minima, so a higher saddle may lie there. Other bonds have also changed by the path's end. Another bond has changed by its saddle, so its barrier may be partly another reaction's. Its own record lists a doubt. ", "r²SCAN+rVV10": -1.91, "HSE06-D3(BJ)": -2.14, "rev-vdW-DF2": -1.28, "RPBE": 0.4, "ωB97M-V": -2.06}, {"member": "bare bixbyite Y₂O₃(111)", "note": "O* + NbCl₅ → O–NbCl₄* + Cl*. Nb goes to a bridging O that isn't bonded to that Y atom. The Nb–O bond is already made at the path's start, and its forming may have a barrier. The ligand lands beside the reacting atom. Its own record lists a doubt.", "r²SCAN+rVV10": -3.92, "HSE06-D3(BJ)": -4.25, "rev-vdW-DF2": -3.49, "RPBE": -2.31}, {"member": "bare monoclinic HfO₂(-111)", "note": "O* + NbCl₅ → O–NbCl₄* + Cl*. Nb goes to a bridging O of the same Hf atom. The Nb–O bond is already made at the path's start, and its forming may have a barrier.", "r²SCAN+rVV10": -3.03, "HSE06-D3(BJ)": -3.35, "rev-vdW-DF2": -2.5, "RPBE": -0.77, "ωB97M-V": -3.27}, {"member": "bare monoclinic ZrO₂(-111)", "note": "O* + NbCl₅ → O–NbCl₄* + Cl*. Nb goes to a bridging O of the same Zr atom. The Nb–O bond is already made at the path's start, and its forming may have a barrier.", "r²SCAN+rVV10": -2.97, "HSE06-D3(BJ)": -3.38, "rev-vdW-DF2": -2.49, "RPBE": -0.83, "ωB97M-V": -3.25}, {"member": "bare rutile SnO₂(110)", "note": "O* + NbCl₅ → O–NbCl₄* + Cl*. Nb goes to a bridging O that isn't bonded to that Sn atom. A path with no barrier was found."}, {"member": "bare wurtzite ZnO(10-10)", "note": "O* + NbCl₅ → O–NbCl₄* + Cl*. Nb goes to a bridging O that isn't bonded to that Zn atom. The Nb–O bond is already made at the path's start, and its forming may have a barrier.", "r²SCAN+rVV10": -3.72, "HSE06-D3(BJ)": -3.95, "rev-vdW-DF2": -3.14, "RPBE": -1.68, "ωB97M-V": -3.97}, {"member": "bare α-Al₂O₃(0001)", "note": "O* + NbCl₅ → O–NbCl₄* + Cl*. Nb goes to a bridging O that isn't bonded to that Al atom. The Nb–O bond is already made at the path's start, and its forming may have a barrier.", "r²SCAN+rVV10": -2.92, "HSE06-D3(BJ)": -3.17, "rev-vdW-DF2": -2.65, "RPBE": -0.95, "ωB97M-V": -3.03}, {"member": "bare α-MoO₃(010)", "note": "O* + NbCl₅ → O–NbCl₄* + Cl*. Nb goes to a terminal O that isn't bonded to that Mo atom. The path rises with no saddle."}, {"member": "bare β-Ga₂O₃(010)", "note": "O* + NbCl₅ → O–NbCl₄* + Cl*. Nb goes to a bridging O of the same Ga atom. Another pose relaxed to a reacted state, so there may be an easier way. The Nb–O bond is already made at the path's start, and its forming may have a barrier. It's on the prepared surface, which can rebuild to a lower form. Its own record lists a doubt.", "r²SCAN+rVV10": -3.64, "HSE06-D3(BJ)": -3.74, "rev-vdW-DF2": -3.06, "RPBE": -1.34}], "agreement": {"margin": 0.03, "all methods but RPBE": {"on_each_member's_sign": {"agree": 9, "disagree": 0}, "on_each_pair's_order": {"agree": 32, "disagree": 2, "too_close_to_tell": 2}}, "all methods": {"on_each_member's_sign": {"agree": 7, "disagree": 2}, "on_each_pair's_order": {"agree": 32, "disagree": 3, "too_close_to_tell": 1}}, "HSE06-D3(BJ) against r²SCAN+rVV10": {"on_each_member's_sign": {"agree": 9, "disagree": 0}, "on_each_pair's_order": {"agree": 35, "disagree": 0, "too_close_to_tell": 1}, "mean_difference": -0.24, "mean_absolute_difference_as_percent_of_the_mean_size": 8.9, "mean_absolute_difference_in_changes_between_members_as_percent_of_their_mean_size": 9.5}, "rev-vdW-DF2 against r²SCAN+rVV10": {"on_each_member's_sign": {"agree": 9, "disagree": 0}, "on_each_pair's_order": {"agree": 33, "disagree": 2, "too_close_to_tell": 1}, "mean_difference": 0.437, "mean_absolute_difference_as_percent_of_the_mean_size": 16.2, "mean_absolute_difference_in_changes_between_members_as_percent_of_their_mean_size": 14.9}, "ωB97M-V against r²SCAN+rVV10": {"on_each_member's_sign": {"agree": 7, "disagree": 0}, "on_each_pair's_order": {"agree": 19, "disagree": 0, "too_close_to_tell": 2}, "mean_difference": -0.169, "mean_absolute_difference_as_percent_of_the_mean_size": 7.1, "mean_absolute_difference_in_changes_between_members_as_percent_of_their_mean_size": 8.2}, "RPBE against r²SCAN+rVV10": {"on_each_member's_sign": {"agree": 7, "disagree": 2}, "on_each_pair's_order": {"agree": 33, "disagree": 3}, "mean_difference": 1.96, "mean_absolute_difference_as_percent_of_the_mean_size": 72.8, "mean_absolute_difference_in_changes_between_members_as_percent_of_their_mean_size": 30.3}}}, {"quantity": "the adsorption energy, in eV", "methods_and_checks": ["A model of a step in thermal atomic layer etching. Materials and reagents are varied systematically, so this pair needn't be a known or workable etch. A star marks what is bound to the surface. Each gas is the one written molecule, though some would condense or form dimers, as those of Al and Ga do strongly. Plane-wave PAW DFT on slabs in the DFT code, with no zero-point terms. A learned potential proposed the structures, r²SCAN+rVV10 converged them, and any other method is a single point on those. This sort of step hasn't been checked against measurements on surfaces. RPBE has no dispersion term, so can put a state that dispersion binds, as it does a large adsorbed molecule, far too high. The methods' agreement is therefore also counted without it. A search with twice the effort and another seed led DFT to a highest saddle or a product over 0.1 eV lower in 8 of 28 repeated cases (by up to 1.19 eV), and to another sort of outcome in 3. On bare oxides alone, it found a lower one in 4 of 7. Products in which the halogen has also taken the site of one of the surface's O weren't sought, so the series leave out the few that turned up. "], "members": [{"member": "amorphous SiO₂ with 1.4 free OH per nm²", "note": "O* + NbCl₅ → O–NbCl₄* + Cl*. The gas is bound as an adduct, by its Nb to the surface's O. The reacting Si is in a strained three-membered ring, so it's probably more reactive than most of a silica surface. It's on the prepared surface, which can rebuild to a lower form. Its own record lists a doubt.", "r²SCAN+rVV10": -0.98, "HSE06-D3(BJ)": -1.04, "rev-vdW-DF2": -0.8, "RPBE": 0.14, "ωB97M-V": -1.03}, {"member": "bare MgO(100)", "note": "O* + NbCl₅ → O–NbCl₄* + Cl*. The gas is bound as an adduct, by its Nb to the surface's O. The ligand lands beside the reacting atom. Its own record lists a doubt.", "r²SCAN+rVV10": -2.69, "HSE06-D3(BJ)": -3.18, "rev-vdW-DF2": -2.29, "RPBE": -1.01}, {"member": "bare amorphous Al₂O₃", "note": "O* + NbCl₅ → O–NbCl₄* + Cl*. The gas is bound as an adduct, by its Nb to the surface's O. A ligand has all but passed to the surface. Its own record lists a doubt.", "r²SCAN+rVV10": -2.79, "HSE06-D3(BJ)": -3.01, "rev-vdW-DF2": -2.46, "RPBE": -1.28, "ωB97M-V": -2.88}, {"member": "bare amorphous HfO₂", "note": "O* + NbCl₅ → O–NbCl₄* + Cl*. The gas is bound as an adduct, by its Nb to the surface's O. Its own record lists a doubt.", "r²SCAN+rVV10": -3.34, "HSE06-D3(BJ)": -3.65, "rev-vdW-DF2": -2.83, "RPBE": -0.98, "ωB97M-V": -3.58}, {"member": "bare bixbyite In₂O₃(111)", "note": "O* + NbCl₅ → O–NbCl₄* + Cl*. The gas is bound as an adduct, by its Nb to the surface's O. Its own record lists a doubt.", "r²SCAN+rVV10": -2.88, "HSE06-D3(BJ)": -3.12, "rev-vdW-DF2": -2.36, "RPBE": -0.9, "ωB97M-V": -3.08}, {"member": "bare bixbyite Y₂O₃(111)", "note": "O* + NbCl₅ → O–NbCl₄* + Cl*. The gas is bound as an adduct, by its Nb to the surface's O. A ligand has all but passed to the surface. The ligand lands beside the reacting atom. Its own record lists a doubt.", "r²SCAN+rVV10": -4.1, "HSE06-D3(BJ)": -4.41, "rev-vdW-DF2": -3.64, "RPBE": -2.29}, {"member": "bare monoclinic HfO₂(-111)", "note": "O* + NbCl₅ → O–NbCl₄* + Cl*. The gas is bound as an adduct, by its Nb to the surface's O.", "r²SCAN+rVV10": -3.42, "HSE06-D3(BJ)": -3.7, "rev-vdW-DF2": -2.89, "RPBE": -1.1, "ωB97M-V": -3.67}, {"member": "bare monoclinic ZrO₂(-111)", "note": "O* + NbCl₅ → O–NbCl₄* + Cl*. The gas is bound as an adduct, by its Nb to the surface's O.", "r²SCAN+rVV10": -3.36, "HSE06-D3(BJ)": -3.7, "rev-vdW-DF2": -2.87, "RPBE": -1.09, "ωB97M-V": -3.63}, {"member": "bare wurtzite ZnO(10-10)", "note": "O* + NbCl₅ → O–NbCl₄* + Cl*. The gas is bound as an adduct, by its Nb to the surface's O.", "r²SCAN+rVV10": -3.91, "HSE06-D3(BJ)": -4.13, "rev-vdW-DF2": -3.33, "RPBE": -1.76, "ωB97M-V": -4.13}, {"member": "bare α-Al₂O₃(0001)", "note": "O* + NbCl₅ → O–NbCl₄* + Cl*. The gas is bound as an adduct, by its Nb to the surface's O.", "r²SCAN+rVV10": -3.01, "HSE06-D3(BJ)": -3.29, "rev-vdW-DF2": -2.72, "RPBE": -0.9, "ωB97M-V": -3.13}, {"member": "bare α-MoO₃(010)", "note": "O* + NbCl₅ → O–NbCl₄* + Cl*. The gas is bound as an adduct, by its Nb to the surface's O. HSE06-D3(BJ) is less sure here. Its own record lists a doubt.", "r²SCAN+rVV10": -0.82, "HSE06-D3(BJ)": -0.89, "rev-vdW-DF2": -0.65, "RPBE": 0.48}, {"member": "bare β-Ga₂O₃(010)", "note": "O* + NbCl₅ → O–NbCl₄* + Cl*. The gas is bound as an adduct, by its Nb to the surface's O. It's on the prepared surface, which can rebuild to a lower form. Its own record lists a doubt.", "r²SCAN+rVV10": -3.64, "HSE06-D3(BJ)": -3.75, "rev-vdW-DF2": -3.07, "RPBE": -1.39}], "agreement": {"margin": 0.03, "all methods but RPBE": {"on_each_member's_sign": {"agree": 12, "disagree": 0}, "on_each_pair's_order": {"agree": 61, "disagree": 3, "too_close_to_tell": 2}}, "all methods": {"on_each_member's_sign": {"agree": 10, "disagree": 2}, "on_each_pair's_order": {"agree": 54, "disagree": 8, "too_close_to_tell": 4}}, "HSE06-D3(BJ) against r²SCAN+rVV10": {"on_each_member's_sign": {"agree": 12, "disagree": 0}, "on_each_pair's_order": {"agree": 62, "disagree": 2, "too_close_to_tell": 2}, "mean_difference": -0.244, "mean_absolute_difference_as_percent_of_the_mean_size": 8.4, "mean_absolute_difference_in_changes_between_members_as_percent_of_their_mean_size": 12.5}, "rev-vdW-DF2 against r²SCAN+rVV10": {"on_each_member's_sign": {"agree": 12, "disagree": 0}, "on_each_pair's_order": {"agree": 63, "disagree": 1, "too_close_to_tell": 2}, "mean_difference": 0.419, "mean_absolute_difference_as_percent_of_the_mean_size": 14.4, "mean_absolute_difference_in_changes_between_members_as_percent_of_their_mean_size": 14.9}, "ωB97M-V against r²SCAN+rVV10": {"on_each_member's_sign": {"agree": 8, "disagree": 0}, "on_each_pair's_order": {"agree": 27, "disagree": 0, "too_close_to_tell": 1}, "mean_difference": -0.18, "mean_absolute_difference_as_percent_of_the_mean_size": 6.1, "mean_absolute_difference_in_changes_between_members_as_percent_of_their_mean_size": 10.7}, "RPBE against r²SCAN+rVV10": {"on_each_member's_sign": {"agree": 10, "disagree": 2}, "on_each_pair's_order": {"agree": 55, "disagree": 7, "too_close_to_tell": 4}, "mean_difference": 1.91, "mean_absolute_difference_as_percent_of_the_mean_size": 65.4, "mean_absolute_difference_in_changes_between_members_as_percent_of_their_mean_size": 43.4}}}, {"quantity": "the reaction energy, in eV", "methods_and_checks": ["A model of a step in thermal atomic layer etching. Materials and reagents are varied systematically, so this pair needn't be a known or workable etch. A star marks what is bound to the surface. Each gas is the one written molecule, though some would condense or form dimers, as those of Al and Ga do strongly. Plane-wave PAW DFT on slabs in the DFT code, with no zero-point terms. A learned potential proposed the structures, r²SCAN+rVV10 converged them, and any other method is a single point on those. This sort of step hasn't been checked against measurements on surfaces. RPBE has no dispersion term, so can put a state that dispersion binds, as it does a large adsorbed molecule, far too high. The methods' agreement is therefore also counted without it. A search with twice the effort and another seed led DFT to a highest saddle or a product over 0.1 eV lower in 8 of 28 repeated cases (by up to 1.19 eV), and to another sort of outcome in 3. On bare oxides alone, it found a lower one in 4 of 7. Products in which the halogen has also taken the site of one of the surface's O weren't sought, so the series leave out the few that turned up. "], "members": [{"member": "amorphous SiO₂ with 1.4 free OH per nm²", "note": "O* + NbCl₅ → O–NbCl₄* + Cl*. The reacting Si is in a strained three-membered ring, so it's probably more reactive than most of a silica surface. It's on the prepared surface, which can rebuild to a lower form. It's to the lowest product that was found, and not the path's own. Its own record lists a doubt.", "r²SCAN+rVV10": -1.74, "HSE06-D3(BJ)": -1.89, "rev-vdW-DF2": -1.4, "RPBE": -0.24, "ωB97M-V": -1.83}, {"member": "bare MgO(100)", "note": "O* + NbCl₅ → O–NbCl₄* + Cl*. The ligand lands beside the reacting atom. Its own record lists a doubt.", "r²SCAN+rVV10": -1.39, "HSE06-D3(BJ)": -1.96, "rev-vdW-DF2": -1.07, "RPBE": 0.1}, {"member": "bare amorphous Al₂O₃", "note": "O* + NbCl₅ → O–NbCl₄* + Cl*. In its lowest product the halogen has also taken the site of an O, so its value isn't this step's alone."}, {"member": "bare amorphous HfO₂", "note": "O* + NbCl₅ → O–NbCl₄* + Cl*. It's to the lowest product that was found, and not the path's own. In that product the ligand is mainly on another metal atom than the reacting one. Its own record lists a doubt.", "r²SCAN+rVV10": -3.88, "HSE06-D3(BJ)": -4.22, "rev-vdW-DF2": -3.31, "RPBE": -1.51, "ωB97M-V": -4.14}, {"member": "bare bixbyite In₂O₃(111)", "note": "O* + NbCl₅ → O–NbCl₄* + Cl*. In its lowest product the halogen has also taken the site of an O, so its value isn't this step's alone."}, {"member": "bare bixbyite Y₂O₃(111)", "note": "O* + NbCl₅ → O–NbCl₄* + Cl*. It's to the lowest product that was found, and not the path's own. In that product the ligand is mainly on another metal atom than the reacting one. Its own record lists a doubt.", "r²SCAN+rVV10": -4.86, "HSE06-D3(BJ)": -5.26, "rev-vdW-DF2": -4.32, "RPBE": -3.02}, {"member": "bare monoclinic HfO₂(-111)", "note": "O* + NbCl₅ → O–NbCl₄* + Cl*. It's to the lowest product that was found, and not the path's own.", "r²SCAN+rVV10": -3.88, "HSE06-D3(BJ)": -4.2, "rev-vdW-DF2": -3.22, "RPBE": -1.1, "ωB97M-V": -4.23}, {"member": "bare monoclinic ZrO₂(-111)", "note": "O* + NbCl₅ → O–NbCl₄* + Cl*. It's to the lowest product that was found, and not the path's own. In that product the ligand is mainly on another metal atom than the reacting one.", "r²SCAN+rVV10": -3.9, "HSE06-D3(BJ)": -4.3, "rev-vdW-DF2": -3.3, "RPBE": -1.18, "ωB97M-V": -4.29}, {"member": "bare rutile SnO₂(110)", "note": "O* + NbCl₅ → O–NbCl₄* + Cl*. It's to the lowest product that was found, and not the path's own. Its own record lists a doubt. r²SCAN+rVV10 chose that product, and in RPBE the path's own is lower. ", "r²SCAN+rVV10": -3.57, "HSE06-D3(BJ)": -3.82, "rev-vdW-DF2": -2.89, "ωB97M-V": -3.86}, {"member": "bare wurtzite ZnO(10-10)", "note": "O* + NbCl₅ → O–NbCl₄* + Cl*. It's to the lowest product that was found, and not the path's own.", "r²SCAN+rVV10": -4.13, "HSE06-D3(BJ)": -4.36, "rev-vdW-DF2": -3.6, "RPBE": -2.23, "ωB97M-V": -4.36}, {"member": "bare α-Al₂O₃(0001)", "note": "O* + NbCl₅ → O–NbCl₄* + Cl*. It's to the lowest product that was found, and not the path's own.", "r²SCAN+rVV10": -4.01, "HSE06-D3(BJ)": -4.33, "rev-vdW-DF2": -3.66, "RPBE": -2.05, "ωB97M-V": -4.18}, {"member": "bare α-MoO₃(010)", "note": "O* + NbCl₅ → O–NbCl₄* + Cl*. In its product 3 of the slab's own bonds to O have also parted. HSE06-D3(BJ) is less sure here. It's to the lowest product that was found, and not the path's own. Its own record lists a doubt.", "r²SCAN+rVV10": 0.3, "HSE06-D3(BJ)": -0.21, "rev-vdW-DF2": 0.42, "RPBE": 1.62}, {"member": "bare β-Ga₂O₃(010)", "note": "O* + NbCl₅ → O–NbCl₄* + Cl*. It's on the prepared surface, which can rebuild to a lower form. In its lowest product a second ligand has largely left too, so its value isn't this step's."}]}]}